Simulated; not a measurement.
{"material": "P-3m1 MgI₂(0001) on Pnma YCrO₃(110)", "family": "junctions of semiconductors and insulators", "design": {"substrate": "YCrO3", "film": "MgI2", "fit": 1}, "method": "One abrupt interface between two stoichiometric slabs in vacuum, at 0 K, with the film strained to the substrate. Indices are on the axes of each space group's standard setting. Each crystal was relaxed beforehand in r²SCAN+rVV10 in VASP. The learned potential PET-MAD ranked its faces and endings, and with D3 chose the arrangement, and but for magnetic metals and some other magnets set the film's thinning and inner displacements and each slab's far face, which DFT holds as they are. r²SCAN+rVV10 in our DFT code (PAW, 480 eV, dipole correction) relaxed up to 6 Å on each side of the interface, and the same atoms of each slab alone, for up to three pairs of endings. The values are those of the pair with the highest work of separation less the cost of its two cuts, which is the potential's less what the bare slabs gain in DFT. Band edges are those of the unstrained bulk crystals in HSE06, plus any spin–orbit shift from r²SCAN in VASP, lined up by the atoms' potentials in each slab's middle, and followed to the interface along any field there.", "check_against_measurements": {"summary": "The valence offsets were compared with published measurements on 103 pairs, whatever face was measured, and the conduction offsets on 40, many of them derived from measured gaps. They were 0.91 and 0.93 eV off (root mean square). Half of the valence offsets were within 0.38 eV, but 19 missed by over 1 eV, and the worst by 3.9 eV. Sorted afterwards, those with a face that is said to be made neutral by a partly filled plane, or with a warning of a field, did no better than predicting no change, and those with a gap of over 6 eV were about 1.2 eV off. The work and the dipole are unchecked. About a fifth of the library was added after this comparison: most of its magnets, ordered alloys and semimetals, every crystal of over 24 atoms, and those with Pr, Nd or a noble gas.", "properties": {"valence offset": {"bar": "missed, with a mean error in a change of 0.92 eV, against a bar of 0.35 and 1.76 for predicting no change", "least_change_taken_as_resolved": "0.95 eV"}, "conduction offset": {"bar": "missed, with a mean error in a change of 0.70 eV, against a bar of 0.35 and 1.42 for predicting no change", "least_change_taken_as_resolved": "0.95 eV"}}}, "warnings": ["HSE06 can miss a magnet's gap by over 1 eV. It makes those of iron(III)'s and chromium(III)'s oxides too wide, and those of manganese(II)'s compounds too narrow.", "Nothing tests how far the two crystals would react in time, or whether this interface could be grown. Other faces, endings or oxygen contents can give very different values."], "caution": "Some of these results are doubtful; see the notes after them.", "substrate": {"formula": "YCrO3", "space_group": "Pnma", "lattice_lengths_A": [5.527, 7.524, 5.227], "face": "(110)", "cells_in_the_ending": 1, "outer_planes_before_relaxing": "Y, O₂ at 0.4 Å, O at 0.8 Å, Cr₂ at 1.4 Å (the cut goes through a plane of YO₄, and leaves it partly filled, with O₂)", "on_the_relaxed_bare_face": "each element's outermost atom lies at a depth of 0.0 Å for Y, 0.1 Å for O and 1.2 Å for Cr", "space_group_note": "The group is that without the spins. The cell was relaxed in a magnetic order of lower symmetry.", "hse06_gap_eV": 4.43, "r2scan_rvv10_gap_without_spin_orbit_coupling_eV": 2.53, "spin_orbit_coupling_included": false, "bare_ionisation_energy_eV": 5.14, "bare_electron_affinity_eV": 0.71}, "film": {"formula": "MgI2", "space_group": "P-3m1", "lattice_lengths_A": [4.155, 4.155, 6.869], "face": "(0001)", "cells_in_the_ending": 1, "outer_planes_before_relaxing": "I, Mg at 1.7 Å", "on_the_relaxed_bare_face": "each element's outermost atom lies at a depth of 0.0 Å for I and 1.7 Å for Mg", "note": "The lattice lengths are the unstrained crystal's, and the bare levels the strained film's.", "hse06_gap_eV": 4.14, "r2scan_rvv10_gap_without_spin_orbit_coupling_eV": 4.08, "spin_orbit_coupling_included": true, "bare_ionisation_energy_eV": 6.54, "bare_electron_affinity_eV": 2.41}, "fit": "7 cells of MgI₂(0001) on 2 of YCrO₃(110), with [1-540] along [001], in 97.6 Å² and 243 atoms; the film is strained by −1.9% and −4.9% in the plane and +2.0% along its normal", "values": {"valence_offset_eV": -1.43, "conduction_offset_eV": -1.72, "work_of_separation_J_per_m2": 0.29, "shortest_distance_across_A": 3.15, "interface_dipole_eV": -0.03, "alignment": "staggered (type II), with the lower conduction edge in MgI₂ and the higher valence edge in YCrO₃"}, "standard_errors": {"valence_offset_eV": 0.68, "conduction_offset_eV": 0.68, "interface_dipole_eV": 0.12, "shortest_distance_across_A": 0.01}, "definitions": {"valence_offset_eV": "The film's valence edge less the substrate's.", "conduction_offset_eV": "The film's conduction edge less the substrate's.", "work_of_separation_J_per_m2": "The energy to part the interface into two relaxed slabs, with the film still strained.", "shortest_distance_across_A": "The shortest distance between an atom of the substrate and one of the film.", "interface_dipole_eV": "How far joining raises the film's levels against the substrate's, from where a common vacuum level puts them.", "standard_errors": "Rough allowances for tied endings, a field in a slab, charge in r²SCAN's bands or a semimetal's gap on the k-mesh. They aren't statistical, and leave out the method's own error."}, "search": ["the learned potential PET-MAD, with D3's dispersion, relaxed 64 placings of 2 pairs of endings, and has a work of separation of 0.34 J/m² for this one", "YCrO₃ ends, before relaxing and in one cell of its face, in Y, O₂ at 0.4 Å, O at 0.8 Å, Cr₂ at 1.4 Å (the cut goes through a plane of YO₄, and leaves it partly filled, with O₂)", "MgI₂ ends, before relaxing and in one cell of its face, in I, Mg at 1.7 Å", "the potential has no spin, and was given Ga in place of Cr"], "other_endings": ["in the same DFT with YCrO₃ ending in O₂, YO at 0.5 Å, Cr₂ at 1.3 Å, YO at 2.0 Å (the cut goes through a plane of YO₃, and leaves it partly filled, with O₂), which ranks 0.00 J/m² behind: valence offset −0.07 eV, conduction offset −0.36 eV, dipole −0.27 eV and work of separation 0.28 J/m², with a bare ionisation energy of 6.74 eV for YCrO₃ and I–O nearest across (its joined cell's furthest atom, of O, moved 0.44 Å; less sure, for states deep in a bare slab's gap)", "another pair of endings ties with the first, in this ranking or in the potential's alone, so its values could have come first"], "bonding": "shortest distance across 3.15 Å (I–Y, the film's atom first); contacts within 1.17 times their covalent radii and 0.7 Å of both atoms' shortest: I–Y 3.1 per nm² at 3.15–3.49 Å", "magnetism": ["bulk YCrO₃ is antiferromagnetic, with 2.8 µB on Cr, which came lowest from 4 collinear starts in VASP's r²SCAN before it was relaxed, by 7 meV for each magnetic atom; longer and non-collinear orders weren't tried, and the real crystal's may differ", "in our DFT code's spheres, which differ from VASP's, its magnetic atoms nearest the interface have 2.2 µB on Cr, against 2.2 µB on Cr at the bare face; inside the slab they have 2.3 µB on Cr", "YCrO₃'s cells are counted as magnetic ones, and its slab's moments needn't cancel", "YCrO₃'s edges leave out spin–orbit coupling", "with spins started as in the bulk, the joined cell has 12.0 µB, and its parts 12.0"], "moments_of_the_structures_atoms_bohr_magnetons": [0.01, 0.04, 0.03, 0.04, 2.19, 2.12, -0.01, 0.0, 0.02, 0.05, 0.01, -0.01, 0.01, -0.0, -2.29, -2.3, -0.01, 0.0, -0.0, 0.01, 0.01, 0.01, 0.0, -0.01, 2.31, 2.33, -0.0, -0.0, -0.0, -0.0, 0.0, 0.0, -0.0, -0.0, -2.33, -2.33, -0.0, 0.0, -0.0, 0.0, -0.0, -0.0, -0.0, 0.0, 2.33, 2.33, 0.0, -0.0, -0.0, -0.0, 0.0, -0.0, -0.0, -0.0, -2.33, -2.33, -0.0, -0.0, 0.0, -0.0, -0.0, -0.0, 0.0, 0.0, 2.32, 2.33, -0.01, 0.0, 0.01, 0.01, 0.01, -0.0, 0.0, -0.01, -2.29, -2.3, -0.0, 0.0, -0.01, 0.01, 0.02, 0.01, 0.0, -0.01, 2.23, 2.18, 0.03, 0.02, 0.03, 0.01, 0.01, 0.04, 0.03, 0.04, 2.19, 2.12, -0.01, 0.0, 0.02, 0.05, 0.01, -0.01, 0.01, -0.0, -2.29, -2.3, -0.01, 0.0, -0.0, 0.01, 0.01, 0.01, 0.0, -0.01, 2.31, 2.33, -0.0, -0.0, -0.0, -0.0, 0.0, 0.0, -0.0, -0.0, -2.33, -2.33, -0.0, 0.0, -0.0, 0.0, -0.0, -0.0, -0.0, 0.0, 2.33, 2.33, 0.0, -0.0, -0.0, -0.0, 0.0, -0.0, -0.0, -0.0, -2.33, -2.33, -0.0, -0.0, 0.0, -0.0, -0.0, -0.0, 0.0, 0.0, 2.32, 2.33, -0.01, 0.0, 0.01, 0.01, 0.01, -0.0, 0.0, -0.01, -2.3, -2.3, -0.0, 0.0, -0.0, 0.01, 0.03, 0.01, 0.0, -0.0, 2.23, 2.17, 0.04, 0.02, 0.03, 0.01, -0.0, 0.0, 0.0, -0.0, 0.0, 0.0, 0.0, 0.0, 0.0, -0.0, 0.0, 0.0, -0.0, 0.0, 0.0, 0.0, 0.0, 0.0, -0.0, 0.0, -0.0, -0.0, 0.0, 0.0, 0.0, 0.0, -0.0, -0.0, 0.0, 0.0, -0.0, 0.0, 0.0, 0.0, 0.0, 0.0, -0.0, 0.0, 0.0, -0.0, 0.0, 0.0, 0.0, 0.0, -0.0, -0.0, 0.0, -0.0, -0.0, 0.0, 0.0, 0.0, 0.0, 0.0, -0.0, 0.0, 0.0, -0.0, 0.0, 0.0, 0.0, 0.0, 0.0], "structure": {"cell_A": [[-10.454, 0.0, 0.0], [-5.227, -9.336, 0.0], [0.0, 0.0, 53.76]], "symbols": "Y O O O Cr Cr O Y O O O O Y O Cr Cr O Y O O O O Y O Cr Cr O Y O O O O Y O Cr Cr O Y O O O O Y O Cr Cr O Y O O O O Y O Cr Cr O Y O O O O Y O Cr Cr O Y O O O O Y O Cr Cr O Y O O O O Y O Cr Cr O O O Y Y O O O Cr Cr O Y O O O O Y O Cr Cr O Y O O O O Y O Cr Cr O Y O O O O Y O Cr Cr O Y O O O O Y O Cr Cr O Y O O O O Y O Cr Cr O Y O O O O Y O Cr Cr O Y O O O O Y O Cr Cr O Y O O O O Y O Cr Cr O O O Y I Mg I I Mg I I Mg I I Mg I I Mg I I Mg I I Mg I I Mg I I Mg I I Mg I I Mg I I Mg I I Mg I I Mg I I Mg I I Mg I I Mg I I Mg I I Mg I I Mg I I Mg I", "substrate_atoms": 180, "positions_from_the_learned_potential_A": [[-7.75, -7.02, 6.76], [-8.44, -9.12, 6.79], [-5.52, -7.09, 6.88], [-7.11, -4.95, 7.24], [-10.68, -5.51, 7.95], [-7.88, -0.94, 8.05], [-8.8, -6.62, 8.6], [-10.24, -8.43, 8.69], [-9.93, -4.01, 8.74], [-6.96, -2.25, 8.96], [-9.46, -1.17, 9.07], [-7.15, -8.85, 9.16], [-7.83, -4.33, 9.24], [-6.2, -6.32, 9.53], [-7.79, -7.24, 10.19], [-10.5, -2.56, 9.94], [-9.39, -8.22, 10.76], [-7.94, -0.87, 10.96], [-8.38, -5.6, 11.08], [-6.27, -3.86, 11.15], [-8.9, -2.9, 11.2], [-5.78, -1.16, 11.36], [-5.31, -5.88, 11.54], [-6.8, -7.88, 11.73], [-10.45, -8.86, 12.32], [-7.84, -4.19, 12.32], [-8.85, -0.5, 12.96], [-10.36, -2.45, 13.13], [-9.9, -7.22, 13.28], [-6.83, -5.5, 13.43], [-9.45, -4.51, 13.45], [-7.28, -2.79, 13.59], [-7.75, -7.56, 13.74], [-6.23, -0.18, 13.91], [-7.84, -1.16, 14.55], [-10.45, -5.82, 14.55], [-9.45, -2.13, 15.19], [-7.94, -4.08, 15.36], [-8.4, -8.86, 15.51], [-6.23, -7.14, 15.65], [-8.85, -6.14, 15.67], [-5.78, -4.42, 15.82], [-5.32, -9.2, 15.97], [-6.83, -1.81, 16.14], [-10.45, -2.79, 16.78], [-7.84, -7.46, 16.78], [-8.85, -3.77, 17.42], [-10.36, -5.72, 17.59], [-9.9, -1.16, 17.73], [-6.83, -8.78, 17.88], [-9.45, -7.78, 17.9], [-7.28, -6.06, 18.05], [-7.75, -1.5, 18.19], [-6.23, -3.45, 18.36], [-7.84, -4.43, 19.0], [-10.45, -9.1, 19.0], [-9.45, -5.41, 19.65], [-7.94, -7.36, 19.81], [-8.4, -2.8, 19.96], [-6.23, -1.08, 20.11], [-8.85, -0.08, 20.13], [-5.78, -7.7, 20.28], [-5.32, -3.14, 20.42], [-6.83, -5.09, 20.59], [-10.46, -6.05, 21.25], [-7.84, -1.41, 21.27], [-8.87, -7.03, 21.83], [-10.37, -9.03, 22.02], [-9.9, -4.42, 22.2], [-6.78, -2.69, 22.35], [-9.42, -1.73, 22.41], [-7.3, -9.32, 22.49], [-7.74, -4.72, 22.6], [-6.3, -6.7, 22.8], [-7.88, -7.68, 23.38], [-10.42, -3.01, 23.63], [-9.48, -8.6, 24.02], [-7.87, -1.24, 24.34], [-8.54, -6.08, 24.43], [-6.22, -4.41, 24.47], [-8.72, -3.34, 24.6], [-5.77, -1.58, 24.82], [-5.42, -6.48, 24.89], [-6.85, -8.31, 24.98], [-5.05, -0.05, 25.59], [-7.79, -4.64, 25.5], [-8.59, -0.65, 26.34], [-10.17, -7.78, 26.66], [-7.19, -5.77, 26.75], [-7.99, -7.85, 26.77], [-12.98, -7.02, 6.76], [-13.67, -9.12, 6.79], [-10.75, -7.09, 6.88], [-12.33, -4.95, 7.24], [-5.45, -5.51, 7.95], [-2.66, -0.94, 8.05], [-14.03, -6.62, 8.6], [-5.01, -8.43, 8.69], [-4.7, -4.01, 8.74], [-1.74, -2.25, 8.96], [-4.23, -1.17, 9.07], [-12.38, -8.85, 9.16], [-2.6, -4.33, 9.24], [-11.42, -6.32, 9.53], [-13.02, -7.24, 10.19], [-5.27, -2.56, 9.94], [-14.61, -8.22, 10.76], [-2.71, -0.87, 10.96], [-3.15, -5.6, 11.08], [-11.49, -3.86, 11.15], [-3.68, -2.9, 11.2], [-11.01, -1.16, 11.36], [-10.54, -5.88, 11.54], [-12.03, -7.88, 11.73], [-5.23, -8.86, 12.32], [-2.61, -4.19, 12.32], [-3.62, -0.5, 12.96], [-5.13, -2.45, 13.13], [-4.67, -7.22, 13.28], [-12.06, -5.5, 13.43], [-4.22, -4.51, 13.45], [-2.06, -2.79, 13.59], [-12.97, -7.56, 13.74], [-1.01, -0.18, 13.91], [-2.61, -1.16, 14.55], [-5.23, -5.82, 14.55], [-4.22, -2.13, 15.19], [-2.71, -4.08, 15.36], [-13.62, -8.86, 15.51], [-11.46, -7.14, 15.65], [-3.62, -6.14, 15.67], [-11.01, -4.42, 15.82], [-10.55, -9.2, 15.97], [-1.61, -1.81, 16.14], [-5.23, -2.79, 16.78], [-13.07, -7.46, 16.78], [-3.62, -3.77, 17.42], [-5.13, -5.72, 17.59], [-4.67, -1.16, 17.73], [-12.06, -8.78, 17.88], [-14.67, -7.78, 17.9], [-12.51, -6.06, 18.05], [-2.52, -1.5, 18.19], [-11.46, -3.45, 18.36], [-2.61, -4.43, 19.0], [-5.23, -9.1, 19.0], [-4.22, -5.41, 19.65], [-13.16, -7.36, 19.81], [-3.17, -2.8, 19.96], [-1.01, -1.08, 20.11], [-3.62, -0.08, 20.13], [-11.01, -7.7, 20.28], [-10.55, -3.14, 20.42], [-12.06, -5.09, 20.59], [-5.23, -6.05, 21.25], [-2.61, -1.41, 21.27], [-14.11, -7.04, 21.82], [-5.15, -9.03, 22.01], [-4.68, -4.41, 22.2], [-1.55, -2.68, 22.35], [-4.19, -1.73, 22.41], [-12.52, -9.32, 22.48], [-12.97, -4.71, 22.59], [-11.52, -6.71, 22.79], [-13.12, -7.68, 23.38], [-5.19, -3.02, 23.62], [-14.7, -8.61, 24.01], [-2.63, -1.24, 24.36], [-13.76, -6.04, 24.35], [-11.46, -4.39, 24.48], [-3.5, -3.33, 24.62], [-10.98, -1.57, 24.83], [-10.7, -6.47, 24.88], [-12.11, -8.31, 24.99], [-10.23, -0.04, 25.61], [-13.04, -4.65, 25.5], [-3.4, -0.62, 26.32], [-4.84, -7.79, 26.65], [-12.44, -5.82, 26.71], [-13.11, -7.95, 26.9], [-4.66, -4.25, 47.0], [-12.86, -4.7, 45.3], [-3.89, -6.48, 43.59], [-4.63, -4.27, 40.06], [-12.84, -4.72, 38.35], [-3.87, -6.5, 36.63], [-4.58, -4.29, 33.14], [-12.78, -4.73, 31.39], [-3.86, -6.53, 29.77], [-5.4, -8.25, 47.0], [-13.61, -8.7, 45.3], [-9.87, -1.14, 43.59], [-5.38, -8.27, 40.06], [-13.58, -8.72, 38.35], [-9.84, -1.17, 36.63], [-5.39, -8.33, 33.14], [-13.6, -8.8, 31.46], [-9.84, -1.21, 29.68], [-8.39, -5.58, 47.0], [-6.14, -6.03, 45.3], [-7.63, -7.81, 43.59], [-8.36, -5.61, 40.06], [-6.12, -6.05, 38.35], [-7.6, -7.83, 36.63], [-8.35, -5.64, 33.13], [-6.08, -6.02, 31.51], [-7.55, -7.91, 29.86], [-3.91, -0.25, 47.0], [-1.66, -0.69, 45.3], [-3.15, -2.48, 43.59], [-3.88, -0.27, 40.06], [-1.64, -0.72, 38.35], [-3.12, -2.5, 36.63], [-3.9, -0.32, 33.06], [-1.59, -0.88, 31.46], [-3.1, -2.55, 29.66], [-12.12, -6.92, 47.0], [-9.87, -7.36, 45.3], [-11.36, -9.15, 43.59], [-12.1, -6.94, 40.06], [-9.85, -7.39, 38.35], [-11.34, -9.17, 36.63], [-12.1, -6.98, 33.13], [-9.9, -7.37, 31.44], [-11.35, -9.2, 29.66], [-7.64, -1.58, 47.0], [-5.39, -2.03, 45.3], [-6.88, -3.81, 43.59], [-7.62, -1.61, 40.06], [-5.37, -2.05, 38.35], [-6.86, -3.83, 36.63], [-7.59, -1.67, 33.1], [-5.35, -2.15, 31.38], [-6.82, -3.9, 29.69], [-11.38, -2.91, 47.0], [-9.13, -3.36, 45.3], [-10.61, -5.14, 43.59], [-11.35, -2.94, 40.06], [-9.1, -3.39, 38.35], [-10.59, -5.17, 36.63], [-11.31, -3.01, 33.14], [-9.07, -3.44, 31.37], [-10.56, -5.23, 29.68]], "relaxed_positions_A": [[-7.75, -7.02, 6.76], [-8.44, -9.12, 6.79], [-5.52, -7.09, 6.88], [-7.11, -4.95, 7.24], [-10.68, -5.51, 7.95], [-7.88, -0.94, 8.05], [-8.8, -6.62, 8.6], [-10.24, -8.43, 8.69], [-9.93, -4.01, 8.74], [-6.96, -2.25, 8.96], [-9.46, -1.17, 9.07], [-7.15, -8.85, 9.16], [-7.83, -4.33, 9.24], [-6.2, -6.32, 9.53], [-7.79, -7.24, 10.19], [-10.5, -2.56, 9.94], [-9.39, -8.22, 10.76], [-7.94, -0.87, 10.96], [-8.38, -5.6, 11.08], [-6.27, -3.86, 11.15], [-8.9, -2.9, 11.2], [-5.78, -1.16, 11.36], [-5.31, -5.88, 11.54], [-6.8, -7.88, 11.73], [-10.45, -8.86, 12.32], [-7.84, -4.19, 12.32], [-8.85, -0.5, 12.96], [-10.36, -2.45, 13.13], [-9.9, -7.22, 13.28], [-6.83, -5.5, 13.43], [-9.45, -4.51, 13.45], [-7.28, -2.79, 13.59], [-7.75, -7.56, 13.74], [-6.23, -0.18, 13.91], [-7.84, -1.16, 14.55], [-10.45, -5.82, 14.55], [-9.45, -2.13, 15.19], [-7.94, -4.08, 15.36], [-8.4, -8.86, 15.51], [-6.23, -7.14, 15.65], [-8.85, -6.14, 15.67], [-5.78, -4.42, 15.82], [-5.32, -9.2, 15.97], [-6.83, -1.81, 16.14], [-10.45, -2.79, 16.78], [-7.84, -7.46, 16.78], [-8.85, -3.77, 17.42], [-10.36, -5.72, 17.59], [-9.9, -1.16, 17.73], [-6.83, -8.78, 17.88], [-9.45, -7.78, 17.9], [-7.28, -6.06, 18.05], [-7.75, -1.5, 18.19], [-6.23, -3.45, 18.36], [-7.84, -4.43, 19.0], [-10.45, -9.1, 19.0], [-9.45, -5.41, 19.65], [-7.94, -7.36, 19.81], [-8.4, -2.8, 19.96], [-6.23, -1.08, 20.11], [-8.85, -0.08, 20.13], [-5.78, -7.7, 20.28], [-5.32, -3.14, 20.42], [-6.83, -5.09, 20.59], [-10.46, -6.06, 21.23], [-7.84, -1.4, 21.24], [-8.86, -7.03, 21.87], [-10.37, -9.02, 22.02], [-9.91, -4.43, 22.19], [-6.79, -2.7, 22.33], [-9.43, -1.72, 22.36], [-7.31, -9.32, 22.48], [-7.76, -4.73, 22.61], [-6.27, -6.71, 22.8], [-7.84, -7.7, 23.4], [-10.41, -3.03, 23.54], [-9.47, -8.6, 24.07], [-7.87, -1.33, 24.29], [-8.46, -6.1, 24.52], [-6.24, -4.42, 24.48], [-8.71, -3.4, 24.47], [-5.74, -1.63, 24.76], [-5.4, -6.49, 24.9], [-6.77, -8.37, 24.95], [-5.07, -0.05, 25.57], [-7.72, -4.69, 25.54], [-8.62, -0.7, 26.28], [-10.06, -7.74, 26.65], [-6.98, -5.91, 26.69], [-7.96, -7.9, 26.7], [-12.98, -7.02, 6.76], [-13.67, -9.12, 6.79], [-10.75, -7.09, 6.88], [-12.33, -4.95, 7.24], [-5.45, -5.51, 7.95], [-2.66, -0.94, 8.05], [-14.03, -6.62, 8.6], [-5.01, -8.43, 8.69], [-4.7, -4.01, 8.74], [-1.74, -2.25, 8.96], [-4.23, -1.17, 9.07], [-12.38, -8.85, 9.16], [-2.6, -4.33, 9.24], [-11.42, -6.32, 9.53], [-13.02, -7.24, 10.19], [-5.27, -2.56, 9.94], [-14.61, -8.22, 10.76], [-2.71, -0.87, 10.96], [-3.15, -5.6, 11.08], [-11.49, -3.86, 11.15], [-3.68, -2.9, 11.2], [-11.01, -1.16, 11.36], [-10.54, -5.88, 11.54], [-12.03, -7.88, 11.73], [-5.23, -8.86, 12.32], [-2.61, -4.19, 12.32], [-3.62, -0.5, 12.96], [-5.13, -2.45, 13.13], [-4.67, -7.22, 13.28], [-12.06, -5.5, 13.43], [-4.22, -4.51, 13.45], [-2.06, -2.79, 13.59], [-12.97, -7.56, 13.74], [-1.01, -0.18, 13.91], [-2.61, -1.16, 14.55], [-5.23, -5.82, 14.55], [-4.22, -2.13, 15.19], [-2.71, -4.08, 15.36], [-13.62, -8.86, 15.51], [-11.46, -7.14, 15.65], [-3.62, -6.14, 15.67], [-11.01, -4.42, 15.82], [-10.55, -9.2, 15.97], [-1.61, -1.81, 16.14], [-5.23, -2.79, 16.78], [-13.07, -7.46, 16.78], [-3.62, -3.77, 17.42], [-5.13, -5.72, 17.59], [-4.67, -1.16, 17.73], [-12.06, -8.78, 17.88], [-14.67, -7.78, 17.9], [-12.51, -6.06, 18.05], [-2.52, -1.5, 18.19], [-11.46, -3.45, 18.36], [-2.61, -4.43, 19.0], [-5.23, -9.1, 19.0], [-4.22, -5.41, 19.65], [-13.16, -7.36, 19.81], [-3.17, -2.8, 19.96], [-1.01, -1.08, 20.11], [-3.62, -0.08, 20.13], [-11.01, -7.7, 20.28], [-10.55, -3.14, 20.42], [-12.06, -5.09, 20.59], [-5.24, -6.06, 21.23], [-2.61, -1.4, 21.24], [-14.1, -7.04, 21.86], [-5.15, -9.03, 22.01], [-4.69, -4.43, 22.18], [-1.56, -2.69, 22.33], [-4.21, -1.71, 22.37], [-12.53, -9.32, 22.48], [-12.99, -4.72, 22.6], [-11.5, -6.72, 22.79], [-13.08, -7.7, 23.4], [-5.18, -3.02, 23.53], [-14.69, -8.62, 24.04], [-2.62, -1.32, 24.3], [-13.69, -6.05, 24.42], [-11.47, -4.41, 24.5], [-3.5, -3.38, 24.47], [-10.95, -1.62, 24.76], [-10.68, -6.48, 24.89], [-12.04, -8.37, 24.96], [-10.25, -0.04, 25.58], [-12.98, -4.69, 25.52], [-3.43, -0.67, 26.28], [-4.7, -7.75, 26.62], [-12.28, -5.94, 26.67], [-13.07, -8.0, 26.85], [-4.68, -4.27, 47.06], [-12.88, -4.71, 45.36], [-3.92, -6.5, 43.65], [-4.65, -4.29, 40.12], [-12.86, -4.74, 38.41], [-3.9, -6.52, 36.69], [-4.58, -4.3, 33.13], [-12.78, -4.74, 31.35], [-3.86, -6.53, 29.72], [-5.43, -8.27, 47.06], [-13.63, -8.71, 45.36], [-9.89, -1.16, 43.65], [-5.4, -8.29, 40.12], [-13.61, -8.74, 38.41], [-9.87, -1.18, 36.69], [-5.37, -8.33, 33.14], [-13.6, -8.79, 31.41], [-9.83, -1.21, 29.65], [-8.41, -5.6, 47.06], [-6.16, -6.05, 45.36], [-7.65, -7.83, 43.65], [-8.39, -5.62, 40.12], [-6.14, -6.07, 38.41], [-7.63, -7.85, 36.69], [-8.35, -5.64, 33.13], [-6.07, -6.04, 31.47], [-7.55, -7.9, 29.83], [-3.93, -0.27, 47.06], [-1.68, -0.71, 45.36], [-3.17, -2.5, 43.65], [-3.91, -0.29, 40.12], [-1.66, -0.74, 38.41], [-3.15, -2.52, 36.69], [-3.89, -0.32, 33.06], [-1.59, -0.86, 31.43], [-3.09, -2.55, 29.63], [-12.15, -6.93, 47.06], [-9.9, -7.38, 45.36], [-11.38, -9.16, 43.65], [-12.12, -6.96, 40.12], [-9.87, -7.41, 38.41], [-11.36, -9.19, 36.69], [-12.1, -6.99, 33.12], [-9.89, -7.38, 31.41], [-11.33, -9.21, 29.63], [-7.67, -1.6, 47.06], [-5.42, -2.05, 45.36], [-6.9, -3.83, 43.65], [-7.64, -1.62, 40.12], [-5.39, -2.07, 38.41], [-6.88, -3.85, 36.69], [-7.6, -1.66, 33.08], [-5.35, -2.15, 31.35], [-6.82, -3.91, 29.65], [-11.4, -2.93, 47.06], [-9.15, -3.38, 45.36], [-10.64, -5.16, 43.65], [-11.37, -2.96, 40.12], [-9.13, -3.4, 38.41], [-10.62, -5.19, 36.69], [-11.31, -3.02, 33.13], [-9.07, -3.45, 31.33], [-10.54, -5.23, 29.63]], "largest_force_eV_per_A": 0.046}, "notes_on_the_results": {"warnings": ["Alone, the slab of YCrO₃ has states deep in its gap, as a face that isn't fully reconstructed does. Its bare levels, the dipole and the work may therefore be far from a real surface's, and so may the line-up where the crystals hardly bond."]}, "run_times": ["structure search with the learned potential PET-MAD and D3 (243 atoms): 644 s on 16 vCPUs (AMD EPYC).", "r²SCAN+rVV10 potentials and edges of a bulk crystal in our DFT code, 2 runs (3 to 20 atoms): 5 to 12 s each on 16 vCPUs (AMD EPYC).", "HSE06 band edges of a bulk crystal in our DFT code, 2 runs (3 to 20 atoms): 6 to 19 s each on 16 vCPUs (AMD EPYC).", "r²SCAN+rVV10 relaxation of a slab in our DFT code (243 atoms): 1,569 s on 60 vCPUs (AMD EPYC).", "r²SCAN+rVV10 single point of a slab in our DFT code, 5 runs (63 to 243 atoms): 46 to 891 s each on 16 vCPUs (Intel Xeon).", "r²SCAN+rVV10 relaxation of a slab in our DFT code, 4 runs (63 to 243 atoms): 69 to 3,903 s each on 16 vCPUs (Intel Xeon).", "r²SCAN+rVV10 relaxation of a slab in our DFT code, with no result as it stopped with an error, 2 runs: 641 to 658 s each on 16 vCPUs (Intel Xeon)."]}